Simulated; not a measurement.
{"material": "C2/m NbAs₂(001) on Cmc2₁ HfGeTe₄(010)", "family": "metals on semiconductors and insulators", "design": {"substrate": "HfGeTe4", "film": "NbAs2", "fit": 1}, "method": "One abrupt interface between two stoichiometric slabs in vacuum, at 0 K, with the film strained to the substrate. Indices are on the axes of each space group's standard setting. Each crystal was relaxed beforehand in r²SCAN+rVV10 in VASP. The learned potential PET-MAD ranked its faces and endings, and with D3 chose the arrangement, and but for magnetic metals and some other magnets set the film's thinning and inner displacements and each slab's far face, which DFT holds as they are. r²SCAN+rVV10 in our DFT code (PAW, 480 eV, dipole correction) relaxed up to 6 Å on each side of the interface, and the same atoms of each slab alone, for up to three pairs of endings. The values are those of the pair with the highest work of separation less the cost of its two cuts, which is the potential's less what the bare slabs gain in DFT. Band edges are those of the unstrained bulk crystals in HSE06, plus any spin–orbit shift from r²SCAN in VASP, lined up by the atoms' potentials in each slab's middle, and followed to the interface along any field there.", "check_against_measurements": {"summary": "The barriers were compared with published measurements on 249 pairs, whatever face was measured and with a pair's two barriers related by its measured gap, and were 0.45 eV off for electrons and 0.53 for holes (root mean square), with the largest misses on wide gaps. Their differences between two substrates under one metal beat predicting none, though for electrons only narrowly without the gaps of over 5 eV, but those between two metals on one substrate didn't: they were 0.44 eV off against 0.38, though 70% of those measured at 0.2 eV or more had the right sign. The works were compared with those of 62 pairs, mostly from liquid drops on ceramics or glass and then raised by 28% (the median by which the solid metals' calculated surface energies exceed their liquids' measured surface tensions), and were 0.76 J/m² too high on average, most of all on nitrides, SiC and diamond, and their differences were worse than predicting none (1.04 against 0.54 J/m²). The dipole is unchecked. Where two metals' barriers were calculated to differ by 0.65 eV or more, the measured difference was typically a third of that, so a ranking of metals is the calculation's, and may not hold in real contacts. The 25 electron barriers that were calculated at 0.6 eV or less, with 1.5 eV or more for holes, were 0.5 eV too low on average. About a fifth of the library was added after this comparison: most of its magnets, ordered alloys and semimetals, every crystal of over 24 atoms, and those with Pr, Nd or a noble gas. Eleven electron barriers with those metals, seven of them Cr's, were then 0.77 eV off, or 0.43 without Cr on BN, which was 2.2 eV too low. Three more were stopped unfinished.", "properties": {"electron barrier": {"bar": "missed, with an error in a change of substrate of 0.63 eV, against a bar of 0.40 and 1.31 for predicting no change", "least_change_taken_as_resolved": "0.65 eV"}, "hole barrier": {"bar": "missed, with an error in a change of substrate of 0.80 eV, against a bar of 0.40 and 1.71 for predicting no change", "least_change_taken_as_resolved": "0.8 eV"}}, "failed": {"a barrier's change between two metals on one substrate": "an error of 0.44 eV, against a bar of 0.40 and 0.38 for predicting no change", "work of separation": "an error in a change of 1.04 J/m², against a bar of 0.45 and 0.54 for predicting no change"}}, "known_limit": "Against measurements of liquid metals on crystals with a gap, this method's works of separation did worse than predicting no change. They are those of ideal, clean faces, and can be many times the measured ones, above all on diamond, SiC and nitrides. Our DFT code often warns that a k-mesh, which is shifted off Γ, lacks the crystal's symmetry. For 107 bulk crystals with that warning, the HSE06 gaps were within 0.1 eV of VASP's. Its effect on the slabs is untested.", "warnings": ["Spin–orbit coupling may close or invert HfGeTe₄'s gap, which these edges don't allow for, so they may be out by a few tenths of an eV.", "Nothing tests how far the two crystals would react in time, or whether this interface could be grown. Other faces, endings or oxygen contents can give very different values."], "caution": "Some of these results are doubtful; see the notes after them.", "substrate": {"formula": "HfGeTe4", "space_group": "Cmc2_1", "lattice_lengths_A": [3.98, 16.195, 11.036], "face": "(010)", "cells_in_the_ending": 1, "outer_planes_before_relaxing": "Te, Te at 1.3 Å, Te at 1.6 Å, Hf at 2.2 Å", "on_the_relaxed_bare_face": "each element's outermost atom lies at a depth of 0.0 Å for Te, 2.1 Å for Hf and 3.3 Å for Ge", "hse06_gap_eV": 0.65, "r2scan_rvv10_gap_without_spin_orbit_coupling_eV": 0.48, "spin_orbit_coupling_included": true, "bare_ionisation_energy_eV": 4.66, "bare_electron_affinity_eV": 4.01}, "film": {"formula": "NbAs2", "space_group": "C2/m", "lattice_lengths_A": [9.362, 3.405, 7.82], "face": "(001)", "cells_in_the_ending": 1, "outer_planes_before_relaxing": "Nb, As at 0.6 Å, As at 2.1 Å, Nb at 2.7 Å", "on_the_relaxed_bare_face": "each element's outermost atom lies at a depth of 0.0 Å for As and 0.3 Å for Nb", "note": "The lattice lengths are the unstrained crystal's, and the bare levels the strained film's.", "bare_work_function_eV": 3.99}, "fit": "8 cells of NbAs₂(001) on 3 of HfGeTe₄(010), with [120] along [10-1], in 131.8 Å² and 204 atoms; the film is strained by +3.7% and −0.3% in the plane and −1.0% along its normal", "values": {"electron_barrier_eV": 0.36, "hole_barrier_eV": 0.3, "work_of_separation_J_per_m2": 1.2, "shortest_distance_across_A": 2.67, "interface_dipole_eV": -0.38}, "standard_errors": {}, "definitions": {"electron_barrier_eV": "The substrate's conduction edge less the Fermi level.", "hole_barrier_eV": "The Fermi level less the substrate's valence edge.", "work_of_separation_J_per_m2": "The energy to part the interface into two relaxed slabs, with the film still strained.", "shortest_distance_across_A": "The shortest distance between an atom of the substrate and one of the film.", "interface_dipole_eV": "How far joining raises the film's levels against the substrate's, from where a common vacuum level puts them."}, "search": ["the learned potential PET-MAD, with D3's dispersion, relaxed 48 placings of 3 pairs of endings, and has a work of separation of 1.33 J/m² for this one", "HfGeTe₄ ends, before relaxing and in one cell of its face, in Te, Te at 1.3 Å, Te at 1.6 Å, Hf at 2.2 Å", "NbAs₂ ends, before relaxing and in one cell of its face, in Nb, As at 0.6 Å, As at 2.1 Å, Nb at 2.7 Å"], "other_endings": ["in the same DFT with NbAs₂ ending in As, Nb at 1.9 Å, As at 2.5 Å, which ranks 0.83 J/m² behind: electron barrier 0.77 eV, hole barrier −0.12 eV, dipole +0.30 eV and work of separation 0.39 J/m², with a bare work function of 5.08 eV for NbAs₂ and As–Te nearest across (its joined cell's furthest atom, of As, moved 3.56 Å; less sure, for charge in r²SCAN's own bands, a negative barrier, a rearranged joined cell and a rearranged bare slab)", "in the same DFT with NbAs₂ ending in As, As at 0.4 Å, Nb at 2.3 Å, As at 2.9 Å, which ranks 1.02 J/m² behind: electron barrier 0.71 eV, hole barrier −0.06 eV, dipole +0.39 eV and work of separation 0.18 J/m², with a bare work function of 5.11 eV for NbAs₂ and As–Te nearest across (its joined cell's furthest atom, of As, moved 1.21 Å; less sure, for charge in r²SCAN's own bands, a negative barrier and a rearranged joined cell)"], "bonding": "shortest distance across 2.67 Å (Nb–Te, the film's atom first); contacts within 1.17 times their covalent radii and 0.7 Å of both atoms' shortest: Nb–Te 12.1 per nm² at 2.67–3.38 Å, As–Te 1.5 per nm² at 2.91–3.00 Å", "structure": {"cell_A": [[3.98, 11.036, 0.0], [-11.941, 0.0, 0.0], [0.0, 0.0, 50.4]], "symbols": "Te Te Te Hf Te Ge Ge Te Hf Te Te Te Te Te Te Hf Te Ge Ge Te Hf Te Te Te Te Te Te Hf Te Ge Ge Te Hf Te Te Te Te Te Te Hf Te Ge Ge Te Hf Te Te Te Te Te Te Hf Te Ge Ge Te Hf Te Te Te Te Te Te Hf Te Ge Ge Te Hf Te Te Te Te Te Te Hf Te Ge Ge Te Hf Te Te Te Te Te Te Hf Te Ge Ge Te Hf Te Te Te Te Te Te Hf Te Ge Ge Te Hf Te Te Te As As Nb As As Nb As As Nb As As Nb As As Nb As As Nb As As Nb As As Nb As As Nb As As Nb As As Nb As As Nb As As Nb As As Nb As As Nb As As Nb As As Nb As As Nb As As Nb As As Nb As As Nb As As Nb As As Nb As As Nb As As Nb As As Nb As As Nb As As Nb As As Nb As As Nb As As Nb As As Nb", "substrate_atoms": 108, "positions_from_the_learned_potential_A": [[-3.98, 10.69, 6.85], [-3.98, 2.1, 8.09], [-5.98, 8.02, 8.44], [-5.97, 0.03, 8.98], [-5.97, 4.68, 10.1], [-3.98, 7.64, 10.2], [-5.97, 2.11, 10.88], [-3.98, 10.21, 10.98], [-7.96, 5.53, 12.1], [-7.96, 2.52, 12.63], [-5.97, 7.59, 12.93], [-5.97, 5.19, 14.27], [-5.97, 10.71, 14.89], [-5.97, 2.07, 16.22], [-3.98, 8.04, 16.53], [-3.98, 0.01, 17.05], [-7.96, 4.68, 18.2], [-5.97, 7.61, 18.27], [-3.98, 2.09, 18.98], [-5.97, 10.2, 19.05], [-5.97, 5.53, 20.2], [-5.97, 2.52, 20.72], [-7.96, 7.59, 21.03], [-3.98, 5.19, 22.37], [-3.98, 10.71, 22.98], [-3.98, 2.07, 24.32], [-5.97, 8.04, 24.63], [-2.01, 11.02, 25.16], [-5.99, 4.67, 26.54], [-3.96, 7.58, 26.43], [-5.86, 1.99, 27.19], [-4.03, 10.17, 27.12], [-7.93, 5.94, 28.44], [-7.22, 1.25, 29.67], [-6.34, 8.19, 29.54], [-5.75, 4.64, 29.93], [0.0, 10.69, 6.85], [0.0, 2.1, 8.09], [-2.0, 8.02, 8.44], [-1.99, 0.03, 8.98], [-1.99, 4.68, 10.1], [-0.0, 7.64, 10.2], [-1.99, 2.11, 10.88], [-0.0, 10.21, 10.98], [-3.98, 5.53, 12.1], [-3.98, 2.52, 12.63], [-1.99, 7.59, 12.93], [-1.99, 5.19, 14.27], [-1.99, 10.71, 14.89], [-1.99, 2.07, 16.22], [-0.0, 8.04, 16.53], [-0.0, 0.01, 17.05], [-3.98, 4.68, 18.2], [-1.99, 7.61, 18.27], [-0.0, 2.09, 18.98], [-1.99, 10.2, 19.05], [-1.99, 5.53, 20.2], [-1.99, 2.52, 20.72], [-3.98, 7.59, 21.03], [-0.0, 5.19, 22.37], [-0.0, 10.71, 22.98], [-0.0, 2.07, 24.32], [-1.99, 8.04, 24.63], [-2.02, 0.01, 25.08], [-1.86, 4.68, 26.04], [-0.01, 7.62, 26.43], [-1.42, 2.15, 26.86], [0.02, 10.18, 27.13], [-3.52, 5.24, 28.26], [-3.56, 2.22, 28.59], [-1.98, 7.42, 29.17], [-1.41, 3.88, 30.13], [-7.96, 10.69, 6.85], [-7.96, 2.1, 8.09], [1.98, 8.02, 8.44], [-9.95, 0.03, 8.98], [-9.95, 4.68, 10.1], [-7.96, 7.64, 10.2], [-9.95, 2.11, 10.88], [-7.96, 10.21, 10.98], [0.0, 5.53, 12.1], [0.0, 2.52, 12.63], [1.99, 7.59, 12.93], [-9.95, 5.19, 14.27], [1.99, 10.71, 14.89], [-9.95, 2.07, 16.22], [-7.96, 8.04, 16.53], [-7.96, 0.01, 17.05], [0.0, 4.68, 18.2], [1.99, 7.61, 18.27], [-7.96, 2.09, 18.98], [1.99, 10.2, 19.05], [1.99, 5.53, 20.2], [-9.95, 2.52, 20.72], [0.0, 7.59, 21.03], [-7.96, 5.19, 22.37], [-7.96, 10.71, 22.98], [-7.96, 2.07, 24.32], [1.99, 8.04, 24.63], [-9.93, 0.02, 25.14], [-9.85, 4.85, 26.2], [-7.98, 7.72, 26.34], [-10.7, 2.39, 27.18], [-8.01, 10.27, 27.07], [0.08, 5.42, 28.17], [-11.54, 0.62, 30.06], [1.52, 7.4, 29.65], [-9.58, 3.86, 29.51], [-9.05, 0.29, 43.55], [-11.43, 0.68, 43.14], [-5.82, 10.79, 41.09], [-8.1, 9.23, 40.62], [-11.17, 0.87, 39.03], [-8.47, 0.7, 38.5], [-7.74, 9.46, 36.64], [-5.73, 10.84, 36.29], [-9.96, 1.69, 34.44], [-0.31, 0.16, 33.78], [-5.45, 10.94, 32.42], [-7.71, 9.44, 31.77], [1.9, 9.95, 43.55], [-0.49, 10.33, 43.14], [1.15, 9.41, 41.09], [-1.13, 7.85, 40.62], [-0.22, 10.52, 39.03], [2.48, 10.35, 38.5], [-0.78, 8.08, 36.64], [1.24, 9.48, 36.26], [-3.0, 0.34, 34.38], [-1.25, 9.79, 33.8], [1.54, 9.76, 32.22], [-0.72, 8.08, 31.74], [-6.07, 4.43, 43.55], [-8.45, 4.82, 43.14], [-6.81, 3.89, 41.09], [-9.09, 2.33, 40.62], [-8.18, 5.01, 39.03], [-5.48, 4.83, 38.5], [-8.74, 2.57, 36.64], [-6.72, 3.96, 36.29], [-7.02, 5.85, 34.43], [-9.31, 4.29, 33.75], [-6.67, 4.0, 32.58], [-8.83, 2.43, 31.8], [0.9, 3.05, 43.55], [-1.48, 3.44, 43.14], [0.15, 2.52, 41.09], [-2.13, 0.96, 40.62], [-1.22, 3.63, 39.03], [-10.46, 3.45, 38.5], [-1.77, 1.19, 36.64], [0.24, 2.59, 36.27], [-0.03, 4.52, 34.43], [-2.28, 2.92, 33.82], [0.5, 2.74, 32.48], [-1.73, 1.29, 31.75], [-4.08, 1.67, 43.55], [-6.46, 2.06, 43.14], [-4.82, 1.14, 41.09], [-3.12, 10.61, 40.62], [-6.19, 2.25, 39.03], [-3.49, 2.08, 38.5], [-2.77, 10.84, 36.64], [-4.72, 1.18, 36.26], [-4.99, 3.08, 34.41], [-7.29, 1.51, 33.88], [-4.39, 1.43, 32.25], [-2.74, 10.91, 31.94], [-8.06, 7.19, 43.55], [1.5, 7.57, 43.14], [-8.8, 6.65, 41.09], [0.86, 5.09, 40.62], [1.77, 7.77, 39.03], [-7.47, 7.59, 38.5], [1.21, 5.33, 36.64], [-8.73, 6.73, 36.27], [2.95, 8.62, 34.38], [0.71, 7.05, 33.74], [-8.46, 6.85, 32.34], [1.12, 5.28, 31.7], [-1.09, 5.81, 43.55], [-3.47, 6.2, 43.14], [-1.84, 5.27, 41.09], [-4.12, 3.71, 40.62], [-3.21, 6.39, 39.03], [-0.51, 6.21, 38.5], [-3.76, 3.95, 36.64], [-1.76, 5.36, 36.28], [-2.02, 7.29, 34.42], [-4.28, 5.69, 33.82], [-1.5, 5.6, 32.45], [-3.79, 4.02, 31.84], [-3.08, 8.57, 43.55], [-5.46, 8.95, 43.14], [-3.83, 8.03, 41.09], [-6.11, 6.47, 40.62], [-5.2, 9.14, 39.03], [-2.5, 8.97, 38.5], [-5.75, 6.7, 36.64], [-3.74, 8.08, 36.31], [-4.01, 9.94, 34.44], [-6.31, 8.43, 33.84], [-3.41, 8.34, 32.25], [-5.79, 6.69, 31.86]], "relaxed_positions_A": [[-3.98, 10.69, 6.85], [-3.98, 2.1, 8.09], [-5.98, 8.02, 8.44], [-5.97, 0.03, 8.98], [-5.97, 4.68, 10.1], [-3.98, 7.64, 10.2], [-5.97, 2.11, 10.88], [-3.98, 10.21, 10.98], [-7.96, 5.53, 12.1], [-7.96, 2.52, 12.63], [-5.97, 7.59, 12.93], [-5.97, 5.19, 14.27], [-5.97, 10.71, 14.89], [-5.97, 2.07, 16.22], [-3.98, 8.04, 16.53], [-3.98, 0.01, 17.05], [-7.96, 4.68, 18.2], [-5.97, 7.61, 18.27], [-3.98, 2.09, 18.98], [-5.97, 10.2, 19.05], [-5.97, 5.53, 20.2], [-5.97, 2.52, 20.72], [-7.96, 7.59, 21.03], [-3.98, 5.19, 22.37], [-3.98, 10.71, 22.98], [-3.98, 2.07, 24.32], [-5.97, 8.04, 24.63], [-2.02, 11.02, 25.16], [-5.91, 4.62, 26.46], [-3.96, 7.58, 26.43], [-5.8, 1.98, 27.17], [-4.02, 10.18, 27.11], [-7.89, 5.83, 28.4], [-7.23, 1.3, 29.75], [-6.47, 8.19, 29.6], [-5.62, 4.79, 29.86], [0.0, 10.69, 6.85], [0.0, 2.1, 8.09], [-2.0, 8.02, 8.44], [-1.99, 0.03, 8.98], [-1.99, 4.68, 10.1], [-0.0, 7.64, 10.2], [-1.99, 2.11, 10.88], [-0.0, 10.21, 10.98], [-3.98, 5.53, 12.1], [-3.98, 2.52, 12.63], [-1.99, 7.59, 12.93], [-1.99, 5.19, 14.27], [-1.99, 10.71, 14.89], [-1.99, 2.07, 16.22], [0.0, 8.04, 16.53], [0.0, 0.01, 17.05], [-3.98, 4.68, 18.2], [-1.99, 7.61, 18.27], [0.0, 2.09, 18.98], [-1.99, 10.2, 19.05], [-1.99, 5.53, 20.2], [-1.99, 2.52, 20.72], [-3.98, 7.59, 21.03], [0.0, 5.19, 22.37], [0.0, 10.71, 22.98], [0.0, 2.07, 24.32], [-1.99, 8.04, 24.63], [-1.99, 0.01, 25.06], [-1.75, 4.65, 26.03], [-0.0, 7.61, 26.42], [-1.44, 2.08, 26.91], [0.02, 10.2, 27.11], [-3.41, 5.17, 28.22], [-3.57, 2.2, 28.66], [-2.05, 7.42, 29.25], [-1.44, 3.91, 30.2], [-7.96, 10.69, 6.85], [-7.96, 2.1, 8.09], [1.98, 8.02, 8.44], [-9.95, 0.03, 8.98], [-9.95, 4.68, 10.1], [-7.96, 7.64, 10.2], [-9.95, 2.11, 10.88], [-7.96, 10.21, 10.98], [0.0, 5.53, 12.1], [0.0, 2.52, 12.63], [1.99, 7.59, 12.93], [-9.95, 5.19, 14.27], [1.99, 10.71, 14.89], [-9.95, 2.07, 16.22], [-7.96, 8.04, 16.53], [-7.96, 0.01, 17.05], [0.0, 4.68, 18.2], [1.99, 7.61, 18.27], [-7.96, 2.09, 18.98], [1.99, 10.2, 19.05], [1.99, 5.53, 20.2], [-9.95, 2.52, 20.72], [0.0, 7.59, 21.03], [-7.96, 5.19, 22.37], [-7.96, 10.71, 22.98], [-7.96, 2.07, 24.32], [1.99, 8.04, 24.63], [-9.95, 0.02, 25.14], [-9.78, 4.83, 26.29], [-7.97, 7.68, 26.33], [-10.67, 2.4, 27.33], [-7.99, 10.24, 27.04], [0.09, 5.41, 28.25], [-11.72, 0.59, 30.06], [1.47, 7.43, 29.78], [-9.61, 3.9, 29.62], [-9.06, 0.35, 43.65], [-11.44, 0.74, 43.23], [-5.83, 10.85, 41.19], [-8.11, 9.29, 40.72], [-11.18, 0.93, 39.13], [-8.48, 0.75, 38.6], [-7.75, 9.52, 36.74], [-5.7, 10.91, 36.38], [-9.94, 1.76, 34.49], [-0.31, 0.22, 33.87], [-5.47, 11.03, 32.51], [-7.77, 9.51, 31.82], [1.88, 10.01, 43.65], [-0.5, 10.39, 43.23], [1.14, 9.47, 41.19], [-1.14, 7.91, 40.72], [-0.23, 10.58, 39.13], [2.47, 10.41, 38.6], [-0.79, 8.14, 36.74], [1.26, 9.56, 36.35], [-2.97, 0.41, 34.46], [-1.27, 9.84, 33.83], [1.51, 9.78, 32.38], [-0.75, 8.09, 31.76], [-6.08, 4.49, 43.65], [-8.46, 4.87, 43.23], [-6.82, 3.95, 41.19], [-9.1, 2.39, 40.72], [-8.19, 5.06, 39.13], [-5.49, 4.89, 38.6], [-8.75, 2.62, 36.74], [-6.7, 4.02, 36.37], [-7.01, 5.94, 34.54], [-9.29, 4.36, 33.85], [-6.6, 4.12, 32.61], [-8.78, 2.53, 31.89], [0.89, 3.11, 43.65], [-1.49, 3.49, 43.23], [0.14, 2.57, 41.19], [-2.14, 1.01, 40.72], [-1.23, 3.68, 39.13], [-10.47, 3.51, 38.6], [-1.78, 1.24, 36.74], [0.27, 2.66, 36.37], [-0.02, 4.56, 34.5], [-2.3, 2.98, 33.89], [0.51, 2.79, 32.54], [-1.71, 1.31, 31.83], [-4.09, 1.73, 43.65], [-6.47, 2.11, 43.23], [-4.83, 1.19, 41.19], [-3.13, 10.67, 40.72], [-6.2, 2.31, 39.13], [-3.5, 2.13, 38.6], [-2.78, 10.9, 36.74], [-4.7, 1.25, 36.35], [-4.98, 3.13, 34.5], [-7.29, 1.55, 33.95], [-4.44, 1.47, 32.37], [-2.81, 10.91, 31.97], [-8.07, 7.25, 43.65], [1.49, 7.63, 43.23], [-8.82, 6.71, 41.19], [0.85, 5.15, 40.72], [1.76, 7.82, 39.13], [-7.48, 7.65, 38.6], [1.2, 5.38, 36.74], [-8.71, 6.81, 36.37], [2.96, 8.7, 34.47], [0.66, 7.12, 33.85], [-8.53, 6.91, 32.5], [1.15, 5.34, 31.82], [-1.1, 5.87, 43.65], [-3.48, 6.25, 43.23], [-1.85, 5.33, 41.19], [-4.13, 3.77, 40.72], [-3.22, 6.44, 39.13], [-0.52, 6.27, 38.6], [-3.77, 4.0, 36.74], [-1.73, 5.44, 36.36], [-2.0, 7.34, 34.48], [-4.32, 5.73, 33.87], [-1.49, 5.66, 32.52], [-3.82, 4.04, 31.9], [-3.09, 8.63, 43.65], [-5.47, 9.01, 43.23], [-3.84, 8.09, 41.19], [-6.12, 6.53, 40.72], [-5.21, 9.2, 39.13], [-2.51, 9.03, 38.6], [-5.76, 6.76, 36.74], [-3.71, 8.16, 36.37], [-4.01, 10.04, 34.52], [-6.31, 8.49, 33.88], [-3.47, 8.36, 32.32], [-5.98, 6.69, 31.9]], "largest_force_eV_per_A": 0.078}, "notes_on_the_results": {"warnings": ["NbAs₂ has few states at its Fermi level, which its faces, strain or doping can therefore move, and it's calculated without spin–orbit coupling.", "The joined cell has rearranged, moving an atom of Te in HfGeTe₄ by 2.3 Å, and another search could end elsewhere.", "The crystals have begun to react or mix, and the values include that. These atoms have lost at least half of their shortest bonds to their own crystal, and are bonded to the other: 2 Te of HfGeTe₄ (from Ge to Nb).", "Alone, the slab of NbAs₂ has rearranged, moving an atom of Nb by 1.2 Å. Its bare levels are that slab's, and the work is measured against it."]}, "run_times": ["structure search with the learned potential PET-MAD and D3 (204 atoms): 523 s on 16 vCPUs (AMD EPYC).", "r²SCAN+rVV10 potentials and edges of a bulk crystal in our DFT code (12 atoms): 13 s on 16 vCPUs (Intel Xeon).", "HSE06 band edges of a bulk crystal in our DFT code (12 atoms): 47 s on 16 vCPUs (Intel Xeon).", "r²SCAN+rVV10 relaxation of a slab in our DFT code, 8 runs (96 to 204 atoms): 178 to 4,284 s each on 16 vCPUs (AMD EPYC, Intel Xeon).", "r²SCAN+rVV10 single point of a slab in our DFT code, 3 runs (204 atoms): 610 to 815 s each on 60 vCPUs (Intel Xeon).", "r²SCAN+rVV10 single point of a slab in our DFT code, 4 runs (96 to 108 atoms): 158 to 461 s each on 16 vCPUs (AMD EPYC)."]}